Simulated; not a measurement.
{"series": "Reactions with SiF4 in the gas: exchange of ligands, by its Si–F, at a precursor's Cl", "what_changes": "the precursor, which may be a fragment of one or the product of its earlier exchanges, and may never have been made", "about": "These values are gathered from the members' own records, and the series may have further members that aren't given here. A pair of members is compared in the methods that have both. The methods disagree on it if two put it in opposite orders, each by more than any stated margin, and it's otherwise too close to tell if one is within that margin. Signs are counted likewise. A percentage is null where the mean size is within the margin. Agreement between methods doesn't show that they're right.", "quantities": [{"quantity": "the reaction's enthalpy at 298 K, in kJ/mol", "methods_and_checks": ["Single points in def2-TZVPD in PySCF, on ωB97X-D3(BJ) structures (or in a few cases ωB97X-V's) that the learned potential OrbMol-v2 proposed, with harmonic thermal terms. Each is one reaction of free molecules in the gas, which was listed by rule, and the pair may react faster in another way. Against measurements on small molecules, ωB97M-V missed three of our five marks. Its reaction enthalpies are off by 7 kJ/mol on average (8%) in 27 cases with no transition metal, which passed, and by 20 (24%) in 14 with one, which missed. Its 16 rates of abstraction are off threefold on average, which passed. Its 12 other rates are off twentyfold, and their changes between like cases by 106%, which missed. The worst are its only two of transition metals: Ti(NMe2)4 with NH3 is ten million times too slow, for no known reason, and Fe(CO)4 with H2, which changes spin, 20,000 times too fast. Its 20 activation energies are off by 7 kJ/mol (42%), which missed. In that order CCSD(T), which lacks that Ti case, is off by 6%, 16%, elevenfold, eightfold and 21%. Four more cases have no calculated rate. Nearly all the rates are of silanes and germanes, and none is of Mo, W, Ru, Rh or Ir, nor of an exchange between centres, a silylation, an addition to an oxo or a transfer of O."], "members": [{"member": "GeCl4 + SiF4 → GeCl3F + SiClF3", "ωB97M-V": 57.4, "PW6B95-D3(BJ)": 59.9, "PBE0-D3(BJ)": 59.3, "r²SCAN-D4": 56.5}, {"member": "HfCl4 + SiF4 → HfCl3F + SiClF3", "note": "Its own record has doubts.", "ωB97M-V": 29.7, "PW6B95-D3(BJ)": 34.3, "PBE0-D3(BJ)": 31.7, "r²SCAN-D4": 30.9}, {"member": "InCl3 + SiF4 → InCl2F + SiClF3", "note": "Its own record has doubts.", "ωB97M-V": 108.3, "PW6B95-D3(BJ)": 110.6, "PBE0-D3(BJ)": 108.6, "r²SCAN-D4": 107.5}, {"member": "MoO2Cl2 + SiF4 → MoO2ClF + SiClF3", "ωB97M-V": 52.1, "PW6B95-D3(BJ)": 58.6, "PBE0-D3(BJ)": 55.5, "r²SCAN-D4": 54.2}, {"member": "PtCl2(CO)2 + SiF4 → PtClF(CO)2 + SiClF3", "note": "Its own record has doubts.", "ωB97M-V": 119.4, "PW6B95-D3(BJ)": 120.1, "PBE0-D3(BJ)": 118.4, "r²SCAN-D4": 111.4}, {"member": "RhCl(CO)2 + SiF4 → RhF(CO)2 + SiClF3", "note": "Its own record has doubts.", "ωB97M-V": 117.5, "PW6B95-D3(BJ)": 120.0, "PBE0-D3(BJ)": 117.9, "r²SCAN-D4": 113.8}, {"member": "RhCl3 + SiF4 → RhCl2F + SiClF3 (RhCl2F as a triplet)", "note": "Its own record has doubts.", "ωB97M-V": 114.5, "PW6B95-D3(BJ)": 111.8, "PBE0-D3(BJ)": 101.2, "r²SCAN-D4": 89.7}, {"member": "ScCl3 + SiF4 → ScCl2F + SiClF3", "note": "Its own record has doubts.", "ωB97M-V": 32.8, "PW6B95-D3(BJ)": 36.8, "PBE0-D3(BJ)": 33.8, "r²SCAN-D4": 35.4}, {"member": "SiHCl3 + SiF4 → SiHCl2F + SiClF3", "ωB97M-V": 3.6, "PW6B95-D3(BJ)": 5.5, "PBE0-D3(BJ)": 6.5, "r²SCAN-D4": 4.0}, {"member": "SnCl2 + SiF4 → SnClF + SiClF3", "ωB97M-V": 73.0, "PW6B95-D3(BJ)": 77.7, "PBE0-D3(BJ)": 76.3, "r²SCAN-D4": 74.9}, {"member": "SnCl4 + SiF4 → SnCl3F + SiClF3", "ωB97M-V": 84.1, "PW6B95-D3(BJ)": 86.7, "PBE0-D3(BJ)": 85.3, "r²SCAN-D4": 82.6}, {"member": "WO2Cl2 + SiF4 → WO2ClF + SiClF3", "ωB97M-V": 49.3, "PW6B95-D3(BJ)": 55.1, "PBE0-D3(BJ)": 52.5, "r²SCAN-D4": 51.2}, {"member": "ZrCl4 + SiF4 → ZrCl3F + SiClF3", "note": "Its own record has doubts.", "ωB97M-V": 29.5, "PW6B95-D3(BJ)": 35.5, "PBE0-D3(BJ)": 32.6, "r²SCAN-D4": 32.3}], "agreement": {"margin": 4.0, "all methods": {"on_each_member's_sign": {"agree": 12, "disagree": 0, "too_close_to_tell": 1}, "on_each_pair's_order": {"agree": 69, "disagree": 1, "too_close_to_tell": 8}}, "PW6B95-D3(BJ) against ωB97M-V": {"on_each_member's_sign": {"agree": 12, "disagree": 0, "too_close_to_tell": 1}, "on_each_pair's_order": {"agree": 70, "disagree": 0, "too_close_to_tell": 8}, "mean_difference": 3.18, "mean_absolute_difference_as_percent_of_the_mean_size": 5.4, "mean_absolute_difference_in_changes_between_members_as_percent_of_their_mean_size": 6.2}, "PBE0-D3(BJ) against ωB97M-V": {"on_each_member's_sign": {"agree": 12, "disagree": 0, "too_close_to_tell": 1}, "on_each_pair's_order": {"agree": 70, "disagree": 1, "too_close_to_tell": 7}, "mean_difference": 0.646, "mean_absolute_difference_as_percent_of_the_mean_size": 4.2, "mean_absolute_difference_in_changes_between_members_as_percent_of_their_mean_size": 8.2}, "r²SCAN-D4 against ωB97M-V": {"on_each_member's_sign": {"agree": 12, "disagree": 0, "too_close_to_tell": 1}, "on_each_pair's_order": {"agree": 69, "disagree": 1, "too_close_to_tell": 8}, "mean_difference": -2.06, "mean_absolute_difference_as_percent_of_the_mean_size": 6.0, "mean_absolute_difference_in_changes_between_members_as_percent_of_their_mean_size": 14.5}}}, {"quantity": "the enthalpy of the fastest path's highest saddle over the free reactants at 298 K, in kJ/mol", "methods_and_checks": ["Single points in def2-TZVPD in PySCF, on ωB97X-D3(BJ) structures (or in a few cases ωB97X-V's) that the learned potential OrbMol-v2 proposed, with harmonic thermal terms. Each is one reaction of free molecules in the gas, which was listed by rule, and the pair may react faster in another way. Against measurements on small molecules, ωB97M-V missed three of our five marks. Its reaction enthalpies are off by 7 kJ/mol on average (8%) in 27 cases with no transition metal, which passed, and by 20 (24%) in 14 with one, which missed. Its 16 rates of abstraction are off threefold on average, which passed. Its 12 other rates are off twentyfold, and their changes between like cases by 106%, which missed. The worst are its only two of transition metals: Ti(NMe2)4 with NH3 is ten million times too slow, for no known reason, and Fe(CO)4 with H2, which changes spin, 20,000 times too fast. Its 20 activation energies are off by 7 kJ/mol (42%), which missed. In that order CCSD(T), which lacks that Ti case, is off by 6%, 16%, elevenfold, eightfold and 21%. Four more cases have no calculated rate. Nearly all the rates are of silanes and germanes, and none is of Mo, W, Ru, Rh or Ir, nor of an exchange between centres, a silylation, an addition to an oxo or a transfer of O."], "members": [{"member": "GeCl4 + SiF4 → GeCl3F + SiClF3", "ωB97M-V": 162.8, "PW6B95-D3(BJ)": 161.4, "PBE0-D3(BJ)": 165.0, "r²SCAN-D4": 158.0}, {"member": "HfCl4 + SiF4 → HfCl3F + SiClF3", "note": "Its own record has doubts.", "ωB97M-V": 60.4, "PW6B95-D3(BJ)": 61.4, "PBE0-D3(BJ)": 65.3, "r²SCAN-D4": 60.3}, {"member": "InCl3 + SiF4 → InCl2F + SiClF3", "note": "Its own record has doubts.", "ωB97M-V": 54.7, "PW6B95-D3(BJ)": 57.0, "PBE0-D3(BJ)": 58.9, "r²SCAN-D4": 51.6}, {"member": "MoO2Cl2 + SiF4 → MoO2ClF + SiClF3", "ωB97M-V": 97.4, "PW6B95-D3(BJ)": 99.4, "PBE0-D3(BJ)": 103.0, "r²SCAN-D4": 98.7}, {"member": "PtCl2(CO)2 + SiF4 → PtClF(CO)2 + SiClF3", "note": "Its own record has doubts.", "ωB97M-V": 125.3, "PBE0-D3(BJ)": 132.6, "r²SCAN-D4": 124.0}, {"member": "RhCl(CO)2 + SiF4 → RhF(CO)2 + SiClF3", "note": "Its own record has doubts.", "ωB97M-V": -12.1, "PW6B95-D3(BJ)": -7.3, "PBE0-D3(BJ)": -2.6, "r²SCAN-D4": -6.9}, {"member": "ScCl3 + SiF4 → ScCl2F + SiClF3", "note": "Its own record has doubts.", "ωB97M-V": 1.6, "PW6B95-D3(BJ)": 2.4, "PBE0-D3(BJ)": 4.0, "r²SCAN-D4": 0.2}, {"member": "SiHCl3 + SiF4 → SiHCl2F + SiClF3", "ωB97M-V": 155.6, "PW6B95-D3(BJ)": 153.2, "PBE0-D3(BJ)": 157.6, "r²SCAN-D4": 155.0}, {"member": "SnCl2 + SiF4 → SnClF + SiClF3", "ωB97M-V": 55.6, "PW6B95-D3(BJ)": 60.8, "PBE0-D3(BJ)": 62.9, "r²SCAN-D4": 56.4}, {"member": "SnCl4 + SiF4 → SnCl3F + SiClF3", "ωB97M-V": 120.0, "PW6B95-D3(BJ)": 119.4, "PBE0-D3(BJ)": 122.7, "r²SCAN-D4": 114.2}, {"member": "WO2Cl2 + SiF4 → WO2ClF + SiClF3", "ωB97M-V": 97.3, "PW6B95-D3(BJ)": 98.5, "PBE0-D3(BJ)": 102.2, "r²SCAN-D4": 97.3}, {"member": "ZrCl4 + SiF4 → ZrCl3F + SiClF3", "note": "Its own record has doubts.", "ωB97M-V": 61.6, "PW6B95-D3(BJ)": 62.7, "PBE0-D3(BJ)": 66.5, "r²SCAN-D4": 61.9}], "agreement": {"margin": 4.0, "all methods": {"on_each_member's_sign": {"agree": 10, "disagree": 0, "too_close_to_tell": 2}, "on_each_pair's_order": {"agree": 60, "disagree": 0, "too_close_to_tell": 6}}, "PBE0-D3(BJ) against ωB97M-V": {"on_each_member's_sign": {"agree": 10, "disagree": 0, "too_close_to_tell": 2}, "on_each_pair's_order": {"agree": 61, "disagree": 0, "too_close_to_tell": 5}, "mean_difference": 4.82, "mean_absolute_difference_as_percent_of_the_mean_size": 5.8, "mean_absolute_difference_in_changes_between_members_as_percent_of_their_mean_size": 4.2}, "r²SCAN-D4 against ωB97M-V": {"on_each_member's_sign": {"agree": 11, "disagree": 0, "too_close_to_tell": 1}, "on_each_pair's_order": {"agree": 61, "disagree": 0, "too_close_to_tell": 5}, "mean_difference": -0.792, "mean_absolute_difference_as_percent_of_the_mean_size": 2.5, "mean_absolute_difference_in_changes_between_members_as_percent_of_their_mean_size": 5.1}, "PW6B95-D3(BJ) against ωB97M-V": {"on_each_member's_sign": {"agree": 10, "disagree": 0, "too_close_to_tell": 1}, "on_each_pair's_order": {"agree": 50, "disagree": 0, "too_close_to_tell": 5}, "mean_difference": 1.27, "mean_absolute_difference_as_percent_of_the_mean_size": 2.6, "mean_absolute_difference_in_changes_between_members_as_percent_of_their_mean_size": 4.1}}}]}